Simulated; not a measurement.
{"reaction": "AlH2(C2H5) + H2 → AlH3 + C2H6", "what": "Hydrogenolysis in the gas: one H of H2 takes the place of C2H5 on Al, and that leaves with the other.", "about": "One reaction of two uncharged molecules in the gas. The first is a precursor for atomic layer or chemical vapour deposition, a fragment of one or the product of its earlier exchanges, and the other a co-reactant, etchant, by-product or radical that it may meet. Such reactions run where doses overlap, and are only analogues of those on a surface. The reaction was listed by rule, so the same pair may react faster in another way, and its molecules may never have been made. Each is taken as a monomer, though some, such as BH3 and many of Al's, dimerise. Formulas show which atoms are joined, and no multiple bonds.", "method": {"program": "PySCF 2.15.1, in Gaussian basis sets with density fitting. Elements beyond Kr have scalar-relativistic core potentials, and lighter ones no relativity.", "search": "The learned potential OrbMol-v2 searched each molecule's shapes, conformers and spins. It sought the path from random guesses with the bonds half made, and by drawing the free molecules together, and followed each saddle down on both sides. Isomers of one complex are taken to interconvert freely.", "structures": "The lowest few forms of each molecule and the lowest path's saddles were relaxed in ωB97X-D3(BJ), in def2-TZVP with def2-SVP on C and H. So were that path's intermediates, and the reactants' complex and the deepest one where the potential binds them by over 34 kJ/mol, in one whole spin. That functional also gave the harmonic vibrations (by finite differences), the dipoles, the Mayer bond orders and the Hirshfeld charges, whose free atoms are spherical, spin-restricted Hartree–Fock ones.", "energies": "Single points on those structures in def2-TZVPD, with no counterpoise correction. ωB97M-V is the main method, and each molecule has the spin that is lowest in it. Open shells are unrestricted, and so is a singlet saddle, pair's complex or molecule with a partly filled d shell, where ωB97X-D3(BJ) finds that lower. Those states were tested for stability only in that functional, from which the others start. The d⁰ molecules of Cr, Ru and Os were tested too, unless a doubt says otherwise, but are taken as open shells only where all four functionals prefer that by 8 kJ/mol or more, since exact exchange favours it. Other singlet molecules are restricted and untested. r²SCAN has no exact exchange, and usually puts barriers too low. Spin–orbit coupling is left out, but for the levels of free O, OH and halogen atoms, which are from separate first-order PBE0 runs in our DFT code.", "CCSD(T)": "On restricted Hartree–Fock orbitals with a frozen core, in def2-TZVPP, plus MP2's change on going to def2-QZVPP. It isn't extrapolated to a complete basis. Transition metals' outer s and p shells, and the d shells of Ga to Br and In to I, are correlated in these valence bases with no counterpoise correction, which overbinds their saddles and complexes (by up to 26 kJ/mol, or 39%, in a few tests in MP2).", "thermal_terms": "Ideal gases at 1 bar, of rigid rotors with unscaled harmonic vibrations, each in one conformer. The entropy of modes under about 100 cm⁻¹ is damped by Grimme's formula. All the methods share these terms.", "rates": "Transition-state theory from the free reactants over each saddle, with Eckart's tunnelling. That is in series with their meeting, as hard spheres 5 Å across, and with the products' parting, by detailed balance with such a meeting (or for a single product, with its falling apart at kT/h). They're forward rates, in the limit of high pressure, with any complex in a steady state. An error of 10 kJ/mol changes one eightfold at 300 °C. The shared entropies' error can be tenfold too, and isn't in the spread."}, "known_errors": ["Against measurements on small molecules, ωB97M-V missed three of our five marks. Its reaction enthalpies are off by 7 kJ/mol on average (8%) in 27 cases with no transition metal, which passed, and by 20 (24%) in 14 with one, which missed. Its 16 rates of abstraction are off threefold on average, which passed. Its 12 other rates are off twentyfold, and their changes between like cases by 106%, which missed. The worst are its only two of transition metals: Ti(NMe2)4 with NH3 is ten million times too slow, for no known reason, and Fe(CO)4 with H2, which changes spin, 20,000 times too fast. Its 20 activation energies are off by 7 kJ/mol (42%), which missed. In that order CCSD(T), which lacks that Ti case, is off by 6%, 16%, elevenfold, eightfold and 21%. Four more cases have no calculated rate. Nearly all the rates are of silanes and germanes, and none is of Mo, W, Ru, Rh or Ir, nor of an exchange between centres, a silylation, an addition to an oxo or a transfer of O.", "In 47 random cases with a rate, most of them small, a separate search from other random starts gave one over ten times higher in 1 (2%), by 300,000 times, and over ten times lower in 2.", "DFT refines only the potential's lowest saddle for a stage, unless that fails. "], "molecules": {"AlH2(C2H5)": {"spin": "singlet", "reacting_bonds": ["Al–C 1.95 Å, order 1.03"], "charges_e": ["Al +0.51"], "dipole_D": 0.8, "symmetry_number": 1}, "H2": {"spin": "singlet", "reacting_bonds": ["H–H 0.76 Å, order 1.00"], "dipole_D": 0.0, "symmetry_number": 2}, "AlH3": {"spin": "singlet", "reacting_bonds": ["Al–H 1.59 Å, order 0.95"], "charges_e": ["Al +0.49"], "dipole_D": 0.0, "symmetry_number": 6}, "C2H6": {"spin": "singlet", "reacting_bonds": ["H–C 1.10 Å, order 0.98"], "dipole_D": 0.0, "symmetry_number": 6}}, "reaction_enthalpy_at_298_K_kJ_mol": {"ωB97M-V": -21.9, "PW6B95-D3(BJ)": -23.2, "PBE0-D3(BJ)": -22.0, "r²SCAN-D4": -18.5, "CCSD(T)": -22.8, "range": "4.7 kJ/mol, 22% of their mean size", "signs": "agree"}, "of_which_zero_point_kJ_mol": 15.6, "reaction_entropy_at_298_K_J_mol_K": 0.6, "ωB97M-V_reaction_free_energy_at_1_bar_kJ_mol": {"100 °C": -22.2, "200 °C": -21.9, "300 °C": -21.3, "400 °C": -20.4}, "paths": [{"whole_spin": "singlet", "tries": 192, "path": "The lowest found. A lower one may exist.", "stages": [{"saddle_between": "the reactants' complex and the products' complex, by descents in DFT", "imaginary_mode_cm-1": "1405i", "enthalpy_over_the_free_reactants_at_298_K_kJ_mol": {"ωB97M-V": 102.4, "PW6B95-D3(BJ)": 96.7, "PBE0-D3(BJ)": 83.1, "r²SCAN-D4": 79.5, "CCSD(T)": 106.0, "range": "26.5 kJ/mol, 28% of their mean size", "signs": "agree"}, "of_which_zero_point_kJ_mol": 14.7, "entropy_at_298_K_J_mol_K": -121.1, "parting": ["Al–C 2.13 Å, order 0.65", "H–H 1.05 Å, order 0.40"], "forming": ["Al–H 1.75 Å, order 0.47", "H–C 1.49 Å, order 0.27"], "other_bonds_between_the_two": ["Al–H 1.65 Å, order 0.32"], "charge_on_the_first_reactants_atoms_e": 0.02, "structure_Å": "Al 0.00 0.00 0.00; C -0.10 1.75 -1.21; H 0.32 1.75 -2.23; H -1.18 1.55 -1.37; C 0.11 3.09 -0.50; H 1.18 3.28 -0.30; H -0.41 3.10 0.47; H -0.27 3.94 -1.09; H -0.41 0.39 1.47; H -0.36 -1.30 -0.82; H 1.71 0.32 -0.20; H 1.10 0.98 -0.73"}]}], "rates": {"°C": [100, 200, 300, 400], "log10_rate_constant_cm3_per_molecule_and_s": {"ωB97M-V": [-26.4, -23.5, -21.6, -20.2], "PW6B95-D3(BJ)": [-25.6, -22.9, -21.1, -19.7], "PBE0-D3(BJ)": [-23.7, -21.4, -19.8, -18.7], "r²SCAN-D4": [-23.2, -21.0, -19.5, -18.4], "CCSD(T)": [-26.9, -23.9, -21.9, -20.5], "range": [3.7, 2.9, 2.4, 2.1]}, "ωB97M-V_log10_chance_per_collision": [-17.6, -14.8, -12.9, -11.5], "ωB97M-V_limited_at_300_°C_by": "a saddle", "ωB97M-V_tunnelling_factor_at_the_highest_saddle": [4.9, 2.4, 1.8, 1.5]}, "run_times": ["search over shapes, conformers and spins, with the learned potential OrbMol-v2, 4 runs (2 to 10 atoms): 12 to 21 s each on 4 vCPUs (AMD EPYC, Intel Xeon).", "ωB97X-D3(BJ) relaxations and vibrations, and single points in four functionals, in PySCF, 4 runs (2 to 10 atoms): 8 to 173 s each on 4 vCPUs (AMD EPYC).", "search for a reaction's path, with the learned potential OrbMol-v2, 2 runs (12 atoms): 286 to 386 s each on 16 vCPUs (AMD EPYC).", "ωB97X-D3(BJ) saddle search and vibrations, and single points in four functionals, in PySCF (12 atoms): 353 s on 4 vCPUs (AMD EPYC).", "CCSD(T) in a triple-zeta basis, and MP2 in that and a quadruple-zeta one, in PySCF (12 atoms): 116 s on 8 vCPUs (AMD EPYC).", "CCSD(T) in a triple-zeta basis, and MP2 in that and a quadruple-zeta one, in PySCF, 4 runs (2 to 10 atoms): 4 to 125 s each on 4 vCPUs (AMD EPYC, Intel Xeon)."]}